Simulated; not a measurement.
{"series": "Thermal ALD on Ru(10-15) from Ru(C6H6)(chd)", "what_changes": "the co-reactant", "about": "These values are gathered from the members' own records, and the series may have further members that aren't given here. A pair of members is compared in the methods that have both. The methods disagree on it if two put it in opposite orders, each by more than any stated margin, and it's otherwise too close to tell if one is within that margin. Signs are counted likewise. A percentage is null where the mean size is within the margin. Agreement between methods doesn't show that they're right.", "quantities": [{"quantity": "the lowest temperature at which the film grows, limited or not, in K", "methods_and_checks": ["Our own mean-field simulations of thermal ALD on one face of the film, every 25 °C from 50 to 650 °C, with rate constants from plane-wave DFT: rev-vdW-DF2's structures and vibrations, and each functional's single points. Doses are 10 Pa of the precursor for 2 s and 100 Pa of each co-reactant for 10 s. optB88-vdW is close kin to rev-vdW-DF2, and RPBE has no dispersion, which can give a molecule a false barrier to landing. The model has only the film's own surface and buries free carbon only where a quantity says so, so it can miss the decomposition that ends a real window. It assumes that by-products never return, so that an uphill cycle can run, that a dose of Si or B limits itself, and that just one layer of a compound film can react in a cycle, and mixes freely. It also assumes that H and a co-reactant's own species don't crowd the precursor's, though in DFT's layers they do. Many windows rest on that, so a note gives rev-vdW-DF2's value with shared crowding where it differs. Each cycle has its own list of steps, whose choice can change a carbon-bearing precursor's growth hundreds of times, and decide whether there is any. A full layer can jam, since a step's products need their whole size in it, which can give a false lack of growth. Growth can be very sensitive to those sizes: making one residue 7% smaller cut one cycle's a hundredfold, and giving fragments that differ only in H their own sizes, in place of one, moved some onsets by over 200 K, in several functionals alike. Growth counts as the film's where it's near its composition, the precursor doesn't go on depositing with its residues, and no one foreign solid stays favoured, with over one atom a nm² of its foreign elements on the face, through all the doses (in unlimited growth, the precursor's) of the last cycle, or of most of the last ones where they swing. One usually is after some dose, so a real film may be impure. Growth doesn't count as self-limited where a longer dose of the precursor, or of a co-reactant with Al or Zn, was found to raise the deposit steeply, to several layers. All four functionals put every checked deposition from a halide, a carbonyl or RuO4 too far uphill, by about half of its enthalpy's mean size, so a lack of growth, or etching, may be false even where they agree. This model missed our pass mark against published processes (70% of each outcome right, and temperatures within 50 K, better than guessing their median and 75% in order). So did an earlier version, whose cases guided its changes. It ran at its own doses, on flat faces, and is fitted to no case, but wasn't built blind to any. Growth counted, self-limited or not, at any temperature that the paper tried, unless one foreign solid stayed favoured. The figures are rev-vdW-DF2's. Its new cases are too few for a pass. Of 6 processes that grew the metal, it grew it in 3, but all of those are just old cases with one more dose. In 6 that grew an oxide or a nitride, it grew no metal, but nothing else either. For 7 precursors, its temperatures of decomposition were a mean 219 K from the published ones (42% of the absolute temperature; +162 K with its sign), or 120 K (23%; +40 K) if their carbon can become graphite, against 85 K for guessing their median. Many of the published ones are only upper bounds, and one is disputed. On the old cases, which are no test of the changes, it grew the metal in 19 of the 24 that did (RPBE in 4, and rev-vdW-DF2 in 2 if every adsorbate crowds every other), and wrongly in 3 of the 11 that didn't. It was off by 78 K (16%; +58 K) in 18 lowest reported temperatures of growth, against 47 K for guessing, and by 267 K (50%; +255 K) in 8 of decomposition, or 126 K (24%; +37 K) with graphite, against 86 K. Temperatures outside 50 to 650 °C count as those ends, and without graphite 9 of the 15 precursors didn't decompose below 650 °C. Most of the processes that grew the metal burn the ligands of Ru, Rh or Ir, and none confirms the model's growth from a chloride, or of a silicide or an aluminide. The model also missed our pass mark on published processes for Co, Cu, Ni, Pt, W and four nitrides, with no silicide or aluminide among them. They were listed beforehand, but the model was then changed after runs on closely related cycles, and a few weren't calculated. In rev-vdW-DF2 it grew the metal in 13 of 15 that did (7 if every adsorbate crowds every other, and 4 in RPBE), though two of those were only a Cu precursor's own decomposition. The count stayed at 13 until more of nitrogen's steps were added, which made it 14, but that came after these results had been seen, so the gain is no test. It grew the metal in just 2 of 12 more that had been set aside as poorer tests. It grew a conducting nitride in 2 of 10 that did, and only from 450 °C. Of 28 that gave an oxide, another nitride or nothing, it wrongly grew the conductor in 11 (4 with that crowding), and nothing in 14. With O₂ or O₃ as the only co-reactant, all 12 processes of Co, Cu, Ni and W really gave oxides, but it gave the metal in 7. It was off by a mean 122 K (23% of the absolute temperature; +89 K with its sign) in 11 lowest reported temperatures of growth, most of all on the nitrides, against 79 K for guessing their median. In 11 temperatures of decomposition, many only bounds and none on Cu or Ni, it was off by 264 K (51%; +264 K), or 135 K (26%; +84 K) with graphite, against 66 K. Those figures count as 650 °C the 2 that didn't grow below that, and the 7 that didn't decompose (1 with graphite)."], "members": [{"member": "CH3OH", "note": "None up to 923 K in rev-vdW-DF2, r²SCAN+rVV10 and optB88-vdW. The cycles already deposit from 473 K in RPBE (solid C), and only the favouring of that solid keeps this from counting. How much of it would form wasn't calculated. In the model all sites are alike, and each fragment and top has the best place that was found, so on this face every site can act as the step's edge, and the terraces have no paths of their own. As the precursor lands, a ligand already lets go of much of its hold on the metal, so its binding includes that, and its first barriers aren't those of the whole molecule. Whether a search finds such a form is partly chance, and can make similar precursors' binding differ by over 2 eV. The precursor's carbon has no sink in the model's main runs, so any that stays shuts the face, and limits the growth by assumption. A lack of deposition by the precursor alone, or a window's upper end, is therefore no sign that it's stable. In the other limit, if its carbon can also become graphite with no barrier, which may be too easy, the precursor alone first goes on depositing at 300 °C in rev-vdW-DF2. Only bare C atoms and chains become graphite, so any other fragments can jam the face, and delay that by over 100 K. Growth counts as self-limited at 225 °C in RPBE, though it's unlimited at a lower temperature. Only thresholds tell the two apart, so it may still rise in step with the dose.", "RPBE": 498.0}, {"member": "H2", "note": "None up to 923 K in rev-vdW-DF2, r²SCAN+rVV10 and optB88-vdW. Perhaps lower in RPBE. The cycles already deposit from 573 K in rev-vdW-DF2 (solid C), 623 K in r²SCAN+rVV10 (solid C) and 573 K in optB88-vdW (solid C), and only the favouring of that solid keeps this from counting. How much of it would form wasn't calculated. In the model all sites are alike, and each fragment and top has the best place that was found, so on this face every site can act as the step's edge, and the terraces have no paths of their own. As the precursor lands, a ligand already lets go of much of its hold on the metal, so its binding includes that, and its first barriers aren't those of the whole molecule. Whether a search finds such a form is partly chance, and can make similar precursors' binding differ by over 2 eV. The precursor's carbon has no sink in the model's main runs, so any that stays shuts the face, and limits the growth by assumption. A lack of deposition by the precursor alone, or a window's upper end, is therefore no sign that it's stable. In the other limit, if its carbon can also become graphite with no barrier, which may be too easy, the precursor alone first goes on depositing at 300 °C in rev-vdW-DF2. Only bare C atoms and chains become graphite, so any other fragments can jam the face, and delay that by over 100 K.", "RPBE": 323.0}, {"member": "H2O", "note": "With shared crowding, 598 K. At 300 °C rev-vdW-DF2 favours solid RuO2 after H2O, by 0.13 eV an atom. The model keeps such atoms on top, for another dose to remove, so a real film may be less pure, or that solid. In the model all sites are alike, and each fragment and top has the best place that was found, so on this face every site can act as the step's edge, and the terraces have no paths of their own. As the precursor lands, a ligand already lets go of much of its hold on the metal, so its binding includes that, and its first barriers aren't those of the whole molecule. Whether a search finds such a form is partly chance, and can make similar precursors' binding differ by over 2 eV. The precursor's carbon has no sink in the model's main runs, so any that stays shuts the face, and limits the growth by assumption. A lack of deposition by the precursor alone, or a window's upper end, is therefore no sign that it's stable. In the other limit, if its carbon can also become graphite with no barrier, which may be too easy, the precursor alone first goes on depositing at 300 °C in rev-vdW-DF2. Only bare C atoms and chains become graphite, so any other fragments can jam the face, and delay that by over 100 K. Growth counts as self-limited at 475 to 650 °C in rev-vdW-DF2; 500 to 650 °C in r²SCAN+rVV10; 425 to 650 °C in optB88-vdW; 650 °C in RPBE, though it's unlimited at a lower temperature. Only thresholds tell the two apart, so it may still rise in step with the dose.", "rev-vdW-DF2": 548.0, "r²SCAN+rVV10": 598.0, "optB88-vdW": 573.0, "RPBE": 448.0}, {"member": "HCOOH", "note": "With shared crowding, 623 K. The cycles already deposit from 548 K in rev-vdW-DF2 (solid C) and 348 K in r²SCAN+rVV10 (solid C), and only the favouring of that solid keeps this from counting. How much of it would form wasn't calculated. At 300 °C rev-vdW-DF2 favours solid C after Ru(C6H6)(chd), by 0.41 eV an atom. The model keeps such atoms on top, for another dose to remove, so a real film may be less pure, or that solid. At 250 °C in RPBE the deposit rises in step with the precursor's dose, though the precursor alone deposits almost nothing. That run has only the shared steps, and may crowd the precursor's own O, N or Si differently, so either result may be false. In the model all sites are alike, and each fragment and top has the best place that was found, so on this face every site can act as the step's edge, and the terraces have no paths of their own. As the precursor lands, a ligand already lets go of much of its hold on the metal, so its binding includes that, and its first barriers aren't those of the whole molecule. Whether a search finds such a form is partly chance, and can make similar precursors' binding differ by over 2 eV. The precursor's carbon has no sink in the model's main runs, so any that stays shuts the face, and limits the growth by assumption. A lack of deposition by the precursor alone, or a window's upper end, is therefore no sign that it's stable. In the other limit, if its carbon can also become graphite with no barrier, which may be too easy, the precursor alone first goes on depositing at 300 °C in rev-vdW-DF2. Only bare C atoms and chains become graphite, so any other fragments can jam the face, and delay that by over 100 K. Growth counts as self-limited at 475 to 650 °C in rev-vdW-DF2; 500 to 650 °C in r²SCAN+rVV10; 425 to 650 °C in optB88-vdW; 650 °C in RPBE, though it's unlimited at a lower temperature. Only thresholds tell the two apart, so it may still rise in step with the dose. Growth counts as self-limited at 300 °C in RPBE, but may not be saturated, since at up to 100 K less the deposit rises steeply with a longer dose. At 275 °C in rev-vdW-DF2; 275 °C in optB88-vdW the cycles don't settle, but swing, and their mean is given. Such swings need the model's uniform layer, and may not be real.", "rev-vdW-DF2": 573.0, "r²SCAN+rVV10": 598.0, "optB88-vdW": 548.0, "RPBE": 398.0}, {"member": "N2H4", "note": "With shared crowding, 773 K. The cycles already deposit from 623 K in rev-vdW-DF2 (solid C), 648 K in r²SCAN+rVV10 (solid C) and 598 K in optB88-vdW (solid C), and only the favouring of that solid keeps this from counting. How much of it would form wasn't calculated. In the model all sites are alike, and each fragment and top has the best place that was found, so on this face every site can act as the step's edge, and the terraces have no paths of their own. As the precursor lands, a ligand already lets go of much of its hold on the metal, so its binding includes that, and its first barriers aren't those of the whole molecule. Whether a search finds such a form is partly chance, and can make similar precursors' binding differ by over 2 eV. The precursor's carbon has no sink in the model's main runs, so any that stays shuts the face, and limits the growth by assumption. A lack of deposition by the precursor alone, or a window's upper end, is therefore no sign that it's stable. In the other limit, if its carbon can also become graphite with no barrier, which may be too easy, the precursor alone first goes on depositing at 300 °C in rev-vdW-DF2. Only bare C atoms and chains become graphite, so any other fragments can jam the face, and delay that by over 100 K. Growth counts as self-limited at 500 to 650 °C in RPBE, though it's unlimited at a lower temperature. Only thresholds tell the two apart, so it may still rise in step with the dose. ", "rev-vdW-DF2": 698.0, "r²SCAN+rVV10": 698.0, "optB88-vdW": 673.0, "RPBE": 348.0}, {"member": "NH3", "note": "With shared crowding, 898 K. The cycles already deposit from 698 K in rev-vdW-DF2 (solid C), 748 K in r²SCAN+rVV10 (solid C) and 673 K in optB88-vdW (solid C), and only the favouring of that solid keeps this from counting. How much of it would form wasn't calculated. In the model all sites are alike, and each fragment and top has the best place that was found, so on this face every site can act as the step's edge, and the terraces have no paths of their own. As the precursor lands, a ligand already lets go of much of its hold on the metal, so its binding includes that, and its first barriers aren't those of the whole molecule. Whether a search finds such a form is partly chance, and can make similar precursors' binding differ by over 2 eV. The precursor's carbon has no sink in the model's main runs, so any that stays shuts the face, and limits the growth by assumption. A lack of deposition by the precursor alone, or a window's upper end, is therefore no sign that it's stable. In the other limit, if its carbon can also become graphite with no barrier, which may be too easy, the precursor alone first goes on depositing at 300 °C in rev-vdW-DF2. Only bare C atoms and chains become graphite, so any other fragments can jam the face, and delay that by over 100 K. ", "rev-vdW-DF2": 773.0, "r²SCAN+rVV10": 773.0, "optB88-vdW": 748.0, "RPBE": 423.0}, {"member": "O2", "note": "With shared crowding, none. The cycles already deposit from 548 K in optB88-vdW (solid RuO2), and only the favouring of that solid keeps this from counting. How much of it would form wasn't calculated. At 275 °C rev-vdW-DF2 favours solid RuO2 after O2, by 0.70 eV an atom. The model keeps such atoms on top, for another dose to remove, so a real film may be less pure, or that solid. At 300 °C in optB88-vdW the deposit rises in step with the precursor's dose, though the precursor alone deposits almost nothing. That run has only the shared steps, and may crowd the precursor's own O, N or Si differently, so either result may be false. In the model all sites are alike, and each fragment and top has the best place that was found, so on this face every site can act as the step's edge, and the terraces have no paths of their own. As the precursor lands, a ligand already lets go of much of its hold on the metal, so its binding includes that, and its first barriers aren't those of the whole molecule. Whether a search finds such a form is partly chance, and can make similar precursors' binding differ by over 2 eV. The precursor's carbon has no sink in the model's main runs, so any that stays shuts the face, and limits the growth by assumption. A lack of deposition by the precursor alone, or a window's upper end, is therefore no sign that it's stable. In the other limit, if its carbon can also become graphite with no barrier, which may be too easy, the precursor alone first goes on depositing at 300 °C in rev-vdW-DF2. Only bare C atoms and chains become graphite, so any other fragments can jam the face, and delay that by over 100 K. RuO2 or RuO3 leaves as fast as its vapour pressure in the model allows at 550 to 650 °C in rev-vdW-DF2; 600 to 650 °C in r²SCAN+rVV10; 525 to 650 °C in optB88-vdW; 400 to 575 °C in RPBE. That rate is an upper bound, and the pressure can be several powers of ten off, so any etching, onset or end of growth there is unsure. Growth counts as self-limited at 500 °C in rev-vdW-DF2; 550 °C in r²SCAN+rVV10; 500 to 525 °C in optB88-vdW, though it's unlimited at a lower temperature. Only thresholds tell the two apart, so it may still rise in step with the dose. At 275 °C in optB88-vdW the cycles don't settle, but swing, and their mean is given. Such swings need the model's uniform layer, and may not be real. Up to 400 °C the film is etched as RuO4 in only some functionals (300 to 400 °C in RPBE), so that may be their error. Near or below the simulated amounts of O*, DFT's layers rebuild the face or react, so their saturation is unsure, and a real face may go on reacting.", "rev-vdW-DF2": 548.0, "r²SCAN+rVV10": 598.0, "optB88-vdW": 598.0, "RPBE": 473.0}, {"member": "O2 and then H2", "note": "Perhaps lower in optB88-vdW. With shared crowding, 748 K. At 275 °C rev-vdW-DF2 favours solid C after Ru(C6H6)(chd), by 0.55 eV an atom; and RuO2 after O2, by 0.70 eV an atom. The model keeps such atoms on top, for another dose to remove, so a real film may be less pure, or that solid. At 250 °C in RPBE the deposit rises in step with the precursor's dose, though the precursor alone deposits almost nothing. That run has only the shared steps, and may crowd the precursor's own O, N or Si differently, so either result may be false. In the model all sites are alike, and each fragment and top has the best place that was found, so on this face every site can act as the step's edge, and the terraces have no paths of their own. As the precursor lands, a ligand already lets go of much of its hold on the metal, so its binding includes that, and its first barriers aren't those of the whole molecule. Whether a search finds such a form is partly chance, and can make similar precursors' binding differ by over 2 eV. The precursor's carbon has no sink in the model's main runs, so any that stays shuts the face, and limits the growth by assumption. A lack of deposition by the precursor alone, or a window's upper end, is therefore no sign that it's stable. In the other limit, if its carbon can also become graphite with no barrier, which may be too easy, the precursor alone first goes on depositing at 300 °C in rev-vdW-DF2. Only bare C atoms and chains become graphite, so any other fragments can jam the face, and delay that by over 100 K. RuO2 or RuO3 leaves as fast as its vapour pressure in the model allows at 550 to 650 °C in rev-vdW-DF2; 600 to 650 °C in r²SCAN+rVV10; 525 to 650 °C in optB88-vdW; 400 to 575 °C in RPBE. That rate is an upper bound, and the pressure can be several powers of ten off, so any etching, onset or end of growth there is unsure. Growth counts as self-limited at 475 to 500 °C in rev-vdW-DF2; 500 to 550 °C in r²SCAN+rVV10; 275 to 300 and 400 to 500 °C in optB88-vdW, though it's unlimited at a lower temperature. Only thresholds tell the two apart, so it may still rise in step with the dose. At 250 °C in rev-vdW-DF2; 300 °C in r²SCAN+rVV10; 275 °C in optB88-vdW the cycles don't settle, but swing, and their mean is given. Such swings need the model's uniform layer, and may not be real. Up to 400 °C the film is etched as RuO4 in only some functionals (275 to 400 °C in RPBE), so that may be their error.", "rev-vdW-DF2": 523.0, "r²SCAN+rVV10": 573.0, "optB88-vdW": 323.0, "RPBE": 348.0}, {"member": "O3", "note": "With shared crowding, none. The cycles already deposit from 548 K in optB88-vdW (solid RuO2), and only the favouring of that solid keeps this from counting. How much of it would form wasn't calculated. At 275 °C rev-vdW-DF2 favours solid RuO2 after O3, by 0.70 eV an atom. The model keeps such atoms on top, for another dose to remove, so a real film may be less pure, or that solid. At 300 °C in optB88-vdW the deposit rises in step with the precursor's dose, though the precursor alone deposits almost nothing. That run has only the shared steps, and may crowd the precursor's own O, N or Si differently, so either result may be false. In the model all sites are alike, and each fragment and top has the best place that was found, so on this face every site can act as the step's edge, and the terraces have no paths of their own. As the precursor lands, a ligand already lets go of much of its hold on the metal, so its binding includes that, and its first barriers aren't those of the whole molecule. Whether a search finds such a form is partly chance, and can make similar precursors' binding differ by over 2 eV. The precursor's carbon has no sink in the model's main runs, so any that stays shuts the face, and limits the growth by assumption. A lack of deposition by the precursor alone, or a window's upper end, is therefore no sign that it's stable. In the other limit, if its carbon can also become graphite with no barrier, which may be too easy, the precursor alone first goes on depositing at 300 °C in rev-vdW-DF2. Only bare C atoms and chains become graphite, so any other fragments can jam the face, and delay that by over 100 K. RuO2 or RuO3 leaves as fast as its vapour pressure in the model allows at 550 to 650 °C in rev-vdW-DF2; 600 to 650 °C in r²SCAN+rVV10; 525 to 650 °C in optB88-vdW; 400 to 600 °C in RPBE. That rate is an upper bound, and the pressure can be several powers of ten off, so any etching, onset or end of growth there is unsure. Growth counts as self-limited at 500 °C in rev-vdW-DF2; 550 °C in r²SCAN+rVV10; 500 to 525 °C in optB88-vdW, though it's unlimited at a lower temperature. Only thresholds tell the two apart, so it may still rise in step with the dose. At 275 °C in optB88-vdW the cycles don't settle, but swing, and their mean is given. Such swings need the model's uniform layer, and may not be real. Up to 400 °C the film is etched as RuO4 in only some functionals (300 to 400 °C in RPBE), so that may be their error. Near or below the simulated amounts of O*, DFT's layers rebuild the face or react, so their saturation is unsure, and a real face may go on reacting.", "rev-vdW-DF2": 548.0, "r²SCAN+rVV10": 598.0, "optB88-vdW": 598.0, "RPBE": 473.0}, {"member": "O3 and then H2", "note": "Perhaps lower in optB88-vdW. With shared crowding, 748 K. At 275 °C rev-vdW-DF2 favours solid C after Ru(C6H6)(chd), by 0.55 eV an atom; and RuO2 after O3, by 0.70 eV an atom. The model keeps such atoms on top, for another dose to remove, so a real film may be less pure, or that solid. At 250 °C in RPBE the deposit rises in step with the precursor's dose, though the precursor alone deposits almost nothing. That run has only the shared steps, and may crowd the precursor's own O, N or Si differently, so either result may be false. In the model all sites are alike, and each fragment and top has the best place that was found, so on this face every site can act as the step's edge, and the terraces have no paths of their own. As the precursor lands, a ligand already lets go of much of its hold on the metal, so its binding includes that, and its first barriers aren't those of the whole molecule. Whether a search finds such a form is partly chance, and can make similar precursors' binding differ by over 2 eV. The precursor's carbon has no sink in the model's main runs, so any that stays shuts the face, and limits the growth by assumption. A lack of deposition by the precursor alone, or a window's upper end, is therefore no sign that it's stable. In the other limit, if its carbon can also become graphite with no barrier, which may be too easy, the precursor alone first goes on depositing at 300 °C in rev-vdW-DF2. Only bare C atoms and chains become graphite, so any other fragments can jam the face, and delay that by over 100 K. RuO2 or RuO3 leaves as fast as its vapour pressure in the model allows at 550 to 650 °C in rev-vdW-DF2; 600 to 650 °C in r²SCAN+rVV10; 525 to 650 °C in optB88-vdW; 400 to 600 °C in RPBE. That rate is an upper bound, and the pressure can be several powers of ten off, so any etching, onset or end of growth there is unsure. Growth counts as self-limited at 475 to 500 °C in rev-vdW-DF2; 500 to 550 °C in r²SCAN+rVV10; 275 to 300 and 400 to 500 °C in optB88-vdW, though it's unlimited at a lower temperature. Only thresholds tell the two apart, so it may still rise in step with the dose. At 250 °C in rev-vdW-DF2; 300 °C in r²SCAN+rVV10; 275 °C in optB88-vdW the cycles don't settle, but swing, and their mean is given. Such swings need the model's uniform layer, and may not be real. Up to 400 °C the film is etched as RuO4 in only some functionals (275 to 400 °C in RPBE), so that may be their error.", "rev-vdW-DF2": 523.0, "r²SCAN+rVV10": 573.0, "optB88-vdW": 323.0, "RPBE": 348.0}], "agreement": {"margin": 25.0, "all methods but RPBE": {"on_each_member's_sign": {"agree": 8, "disagree": 0}, "on_each_pair's_order": {"agree": 13, "disagree": 0, "too_close_to_tell": 15}}, "all methods": {"on_each_member's_sign": {"agree": 8, "disagree": 0}, "on_each_pair's_order": {"agree": 3, "disagree": 6, "too_close_to_tell": 19}}, "r²SCAN+rVV10 against rev-vdW-DF2": {"on_each_member's_sign": {"agree": 8, "disagree": 0}, "on_each_pair's_order": {"agree": 13, "disagree": 0, "too_close_to_tell": 15}, "mean_difference": 34.4, "mean_absolute_difference_as_percent_of_the_mean_size": 5.8, "mean_absolute_difference_in_changes_between_members_as_percent_of_their_mean_size": 25.0}, "optB88-vdW against rev-vdW-DF2": {"on_each_member's_sign": {"agree": 8, "disagree": 0}, "on_each_pair's_order": {"agree": 15, "disagree": 0, "too_close_to_tell": 13}, "mean_difference": -43.8, "mean_absolute_difference_as_percent_of_the_mean_size": 12.7, "mean_absolute_difference_in_changes_between_members_as_percent_of_their_mean_size": 116.7}, "RPBE against rev-vdW-DF2": {"on_each_member's_sign": {"agree": 8, "disagree": 0}, "on_each_pair's_order": {"agree": 5, "disagree": 6, "too_close_to_tell": 17}, "mean_difference": -184.0, "mean_absolute_difference_as_percent_of_the_mean_size": 31.2, "mean_absolute_difference_in_changes_between_members_as_percent_of_their_mean_size": 130.6}}}, {"quantity": "the width of the film's window of self-limited growth up to 400 °C, in K (25 for each temperature in it)", "methods_and_checks": ["Our own mean-field simulations of thermal ALD on one face of the film, every 25 °C from 50 to 650 °C, with rate constants from plane-wave DFT: rev-vdW-DF2's structures and vibrations, and each functional's single points. Doses are 10 Pa of the precursor for 2 s and 100 Pa of each co-reactant for 10 s. optB88-vdW is close kin to rev-vdW-DF2, and RPBE has no dispersion, which can give a molecule a false barrier to landing. The model has only the film's own surface and buries free carbon only where a quantity says so, so it can miss the decomposition that ends a real window. It assumes that by-products never return, so that an uphill cycle can run, that a dose of Si or B limits itself, and that just one layer of a compound film can react in a cycle, and mixes freely. It also assumes that H and a co-reactant's own species don't crowd the precursor's, though in DFT's layers they do. Many windows rest on that, so a note gives rev-vdW-DF2's value with shared crowding where it differs. Each cycle has its own list of steps, whose choice can change a carbon-bearing precursor's growth hundreds of times, and decide whether there is any. A full layer can jam, since a step's products need their whole size in it, which can give a false lack of growth. Growth can be very sensitive to those sizes: making one residue 7% smaller cut one cycle's a hundredfold, and giving fragments that differ only in H their own sizes, in place of one, moved some onsets by over 200 K, in several functionals alike. Growth counts as the film's where it's near its composition, the precursor doesn't go on depositing with its residues, and no one foreign solid stays favoured, with over one atom a nm² of its foreign elements on the face, through all the doses (in unlimited growth, the precursor's) of the last cycle, or of most of the last ones where they swing. One usually is after some dose, so a real film may be impure. Growth doesn't count as self-limited where a longer dose of the precursor, or of a co-reactant with Al or Zn, was found to raise the deposit steeply, to several layers. All four functionals put every checked deposition from a halide, a carbonyl or RuO4 too far uphill, by about half of its enthalpy's mean size, so a lack of growth, or etching, may be false even where they agree. This model missed our pass mark against published processes (70% of each outcome right, and temperatures within 50 K, better than guessing their median and 75% in order). So did an earlier version, whose cases guided its changes. It ran at its own doses, on flat faces, and is fitted to no case, but wasn't built blind to any. Growth counted, self-limited or not, at any temperature that the paper tried, unless one foreign solid stayed favoured. The figures are rev-vdW-DF2's. Its new cases are too few for a pass. Of 6 processes that grew the metal, it grew it in 3, but all of those are just old cases with one more dose. In 6 that grew an oxide or a nitride, it grew no metal, but nothing else either. For 7 precursors, its temperatures of decomposition were a mean 219 K from the published ones (42% of the absolute temperature; +162 K with its sign), or 120 K (23%; +40 K) if their carbon can become graphite, against 85 K for guessing their median. Many of the published ones are only upper bounds, and one is disputed. On the old cases, which are no test of the changes, it grew the metal in 19 of the 24 that did (RPBE in 4, and rev-vdW-DF2 in 2 if every adsorbate crowds every other), and wrongly in 3 of the 11 that didn't. It was off by 78 K (16%; +58 K) in 18 lowest reported temperatures of growth, against 47 K for guessing, and by 267 K (50%; +255 K) in 8 of decomposition, or 126 K (24%; +37 K) with graphite, against 86 K. Temperatures outside 50 to 650 °C count as those ends, and without graphite 9 of the 15 precursors didn't decompose below 650 °C. Most of the processes that grew the metal burn the ligands of Ru, Rh or Ir, and none confirms the model's growth from a chloride, or of a silicide or an aluminide. The model also missed our pass mark on published processes for Co, Cu, Ni, Pt, W and four nitrides, with no silicide or aluminide among them. They were listed beforehand, but the model was then changed after runs on closely related cycles, and a few weren't calculated. In rev-vdW-DF2 it grew the metal in 13 of 15 that did (7 if every adsorbate crowds every other, and 4 in RPBE), though two of those were only a Cu precursor's own decomposition. The count stayed at 13 until more of nitrogen's steps were added, which made it 14, but that came after these results had been seen, so the gain is no test. It grew the metal in just 2 of 12 more that had been set aside as poorer tests. It grew a conducting nitride in 2 of 10 that did, and only from 450 °C. Of 28 that gave an oxide, another nitride or nothing, it wrongly grew the conductor in 11 (4 with that crowding), and nothing in 14. With O₂ or O₃ as the only co-reactant, all 12 processes of Co, Cu, Ni and W really gave oxides, but it gave the metal in 7. It was off by a mean 122 K (23% of the absolute temperature; +89 K with its sign) in 11 lowest reported temperatures of growth, most of all on the nitrides, against 79 K for guessing their median. In 11 temperatures of decomposition, many only bounds and none on Cu or Ni, it was off by 264 K (51%; +264 K), or 135 K (26%; +84 K) with graphite, against 66 K. Those figures count as 650 °C the 2 that didn't grow below that, and the 7 that didn't decompose (1 with graphite)."], "members": [{"member": "CH3OH", "note": "In the model all sites are alike, and each fragment and top has the best place that was found, so on this face every site can act as the step's edge, and the terraces have no paths of their own. As the precursor lands, a ligand already lets go of much of its hold on the metal, so its binding includes that, and its first barriers aren't those of the whole molecule. Whether a search finds such a form is partly chance, and can make similar precursors' binding differ by over 2 eV. The precursor's carbon has no sink in the model's main runs, so any that stays shuts the face, and limits the growth by assumption. A lack of deposition by the precursor alone, or a window's upper end, is therefore no sign that it's stable. In the other limit, if its carbon can also become graphite with no barrier, which may be too easy, the precursor alone first goes on depositing at 300 °C in rev-vdW-DF2. Only bare C atoms and chains become graphite, so any other fragments can jam the face, and delay that by over 100 K. Growth counts as self-limited at 225 °C in RPBE, though it's unlimited at a lower temperature. Only thresholds tell the two apart, so it may still rise in step with the dose.", "rev-vdW-DF2": 0.0, "r²SCAN+rVV10": 0.0, "optB88-vdW": 0.0, "RPBE": 25.0}, {"member": "H2", "note": "In the model all sites are alike, and each fragment and top has the best place that was found, so on this face every site can act as the step's edge, and the terraces have no paths of their own. As the precursor lands, a ligand already lets go of much of its hold on the metal, so its binding includes that, and its first barriers aren't those of the whole molecule. Whether a search finds such a form is partly chance, and can make similar precursors' binding differ by over 2 eV. The precursor's carbon has no sink in the model's main runs, so any that stays shuts the face, and limits the growth by assumption. A lack of deposition by the precursor alone, or a window's upper end, is therefore no sign that it's stable. In the other limit, if its carbon can also become graphite with no barrier, which may be too easy, the precursor alone first goes on depositing at 300 °C in rev-vdW-DF2. Only bare C atoms and chains become graphite, so any other fragments can jam the face, and delay that by over 100 K.", "rev-vdW-DF2": 0.0, "r²SCAN+rVV10": 0.0, "optB88-vdW": 0.0, "RPBE": 250.0}, {"member": "H2O", "note": "At 300 °C rev-vdW-DF2 favours solid RuO2 after H2O, by 0.13 eV an atom. The model keeps such atoms on top, for another dose to remove, so a real film may be less pure, or that solid. In the model all sites are alike, and each fragment and top has the best place that was found, so on this face every site can act as the step's edge, and the terraces have no paths of their own. As the precursor lands, a ligand already lets go of much of its hold on the metal, so its binding includes that, and its first barriers aren't those of the whole molecule. Whether a search finds such a form is partly chance, and can make similar precursors' binding differ by over 2 eV. The precursor's carbon has no sink in the model's main runs, so any that stays shuts the face, and limits the growth by assumption. A lack of deposition by the precursor alone, or a window's upper end, is therefore no sign that it's stable. In the other limit, if its carbon can also become graphite with no barrier, which may be too easy, the precursor alone first goes on depositing at 300 °C in rev-vdW-DF2. Only bare C atoms and chains become graphite, so any other fragments can jam the face, and delay that by over 100 K. Growth counts as self-limited at 475 to 650 °C in rev-vdW-DF2; 500 to 650 °C in r²SCAN+rVV10; 425 to 650 °C in optB88-vdW; 650 °C in RPBE, though it's unlimited at a lower temperature. Only thresholds tell the two apart, so it may still rise in step with the dose.", "rev-vdW-DF2": 50.0, "r²SCAN+rVV10": 50.0, "optB88-vdW": 25.0, "RPBE": 175.0}, {"member": "HCOOH", "note": "With shared crowding, 75 K. At 300 °C rev-vdW-DF2 favours solid C after Ru(C6H6)(chd), by 0.41 eV an atom. The model keeps such atoms on top, for another dose to remove, so a real film may be less pure, or that solid. At 250 °C in RPBE the deposit rises in step with the precursor's dose, though the precursor alone deposits almost nothing. That run has only the shared steps, and may crowd the precursor's own O, N or Si differently, so either result may be false. In the model all sites are alike, and each fragment and top has the best place that was found, so on this face every site can act as the step's edge, and the terraces have no paths of their own. As the precursor lands, a ligand already lets go of much of its hold on the metal, so its binding includes that, and its first barriers aren't those of the whole molecule. Whether a search finds such a form is partly chance, and can make similar precursors' binding differ by over 2 eV. The precursor's carbon has no sink in the model's main runs, so any that stays shuts the face, and limits the growth by assumption. A lack of deposition by the precursor alone, or a window's upper end, is therefore no sign that it's stable. In the other limit, if its carbon can also become graphite with no barrier, which may be too easy, the precursor alone first goes on depositing at 300 °C in rev-vdW-DF2. Only bare C atoms and chains become graphite, so any other fragments can jam the face, and delay that by over 100 K. Growth counts as self-limited at 475 to 650 °C in rev-vdW-DF2; 500 to 650 °C in r²SCAN+rVV10; 425 to 650 °C in optB88-vdW; 650 °C in RPBE, though it's unlimited at a lower temperature. Only thresholds tell the two apart, so it may still rise in step with the dose. Growth counts as self-limited at 300 °C in RPBE, but may not be saturated, since at up to 100 K less the deposit rises steeply with a longer dose. At 275 °C in rev-vdW-DF2; 275 °C in optB88-vdW the cycles don't settle, but swing, and their mean is given. Such swings need the model's uniform layer, and may not be real.", "rev-vdW-DF2": 25.0, "r²SCAN+rVV10": 75.0, "optB88-vdW": 75.0, "RPBE": 150.0}, {"member": "N2H4", "note": "In the model all sites are alike, and each fragment and top has the best place that was found, so on this face every site can act as the step's edge, and the terraces have no paths of their own. As the precursor lands, a ligand already lets go of much of its hold on the metal, so its binding includes that, and its first barriers aren't those of the whole molecule. Whether a search finds such a form is partly chance, and can make similar precursors' binding differ by over 2 eV. The precursor's carbon has no sink in the model's main runs, so any that stays shuts the face, and limits the growth by assumption. A lack of deposition by the precursor alone, or a window's upper end, is therefore no sign that it's stable. In the other limit, if its carbon can also become graphite with no barrier, which may be too easy, the precursor alone first goes on depositing at 300 °C in rev-vdW-DF2. Only bare C atoms and chains become graphite, so any other fragments can jam the face, and delay that by over 100 K. Growth counts as self-limited at 500 to 650 °C in RPBE, though it's unlimited at a lower temperature. Only thresholds tell the two apart, so it may still rise in step with the dose. ", "rev-vdW-DF2": 0.0, "r²SCAN+rVV10": 0.0, "optB88-vdW": 25.0, "RPBE": 250.0}, {"member": "NH3", "note": "In the model all sites are alike, and each fragment and top has the best place that was found, so on this face every site can act as the step's edge, and the terraces have no paths of their own. As the precursor lands, a ligand already lets go of much of its hold on the metal, so its binding includes that, and its first barriers aren't those of the whole molecule. Whether a search finds such a form is partly chance, and can make similar precursors' binding differ by over 2 eV. The precursor's carbon has no sink in the model's main runs, so any that stays shuts the face, and limits the growth by assumption. A lack of deposition by the precursor alone, or a window's upper end, is therefore no sign that it's stable. In the other limit, if its carbon can also become graphite with no barrier, which may be too easy, the precursor alone first goes on depositing at 300 °C in rev-vdW-DF2. Only bare C atoms and chains become graphite, so any other fragments can jam the face, and delay that by over 100 K. ", "rev-vdW-DF2": 0.0, "r²SCAN+rVV10": 0.0, "optB88-vdW": 0.0, "RPBE": 100.0}, {"member": "O2", "note": "At 300 °C in optB88-vdW the deposit rises in step with the precursor's dose, though the precursor alone deposits almost nothing. That run has only the shared steps, and may crowd the precursor's own O, N or Si differently, so either result may be false. In the model all sites are alike, and each fragment and top has the best place that was found, so on this face every site can act as the step's edge, and the terraces have no paths of their own. As the precursor lands, a ligand already lets go of much of its hold on the metal, so its binding includes that, and its first barriers aren't those of the whole molecule. Whether a search finds such a form is partly chance, and can make similar precursors' binding differ by over 2 eV. The precursor's carbon has no sink in the model's main runs, so any that stays shuts the face, and limits the growth by assumption. A lack of deposition by the precursor alone, or a window's upper end, is therefore no sign that it's stable. In the other limit, if its carbon can also become graphite with no barrier, which may be too easy, the precursor alone first goes on depositing at 300 °C in rev-vdW-DF2. Only bare C atoms and chains become graphite, so any other fragments can jam the face, and delay that by over 100 K. RuO2 or RuO3 leaves as fast as its vapour pressure in the model allows at 550 to 650 °C in rev-vdW-DF2; 600 to 650 °C in r²SCAN+rVV10; 525 to 650 °C in optB88-vdW; 400 to 575 °C in RPBE. That rate is an upper bound, and the pressure can be several powers of ten off, so any etching, onset or end of growth there is unsure. Growth counts as self-limited at 500 °C in rev-vdW-DF2; 550 °C in r²SCAN+rVV10; 500 to 525 °C in optB88-vdW, though it's unlimited at a lower temperature. Only thresholds tell the two apart, so it may still rise in step with the dose. At 275 °C in optB88-vdW the cycles don't settle, but swing, and their mean is given. Such swings need the model's uniform layer, and may not be real. Up to 400 °C the film is etched as RuO4 in only some functionals (300 to 400 °C in RPBE), so that may be their error. Near or below the simulated amounts of O*, DFT's layers rebuild the face or react, so their saturation is unsure, and a real face may go on reacting.", "rev-vdW-DF2": 0.0, "r²SCAN+rVV10": 0.0, "optB88-vdW": 0.0, "RPBE": 25.0}, {"member": "O2 and then H2", "note": "With shared crowding, 0 K. At 275 °C rev-vdW-DF2 favours solid C after Ru(C6H6)(chd), by 0.55 eV an atom; and RuO2 after O2, by 0.70 eV an atom. The model keeps such atoms on top, for another dose to remove, so a real film may be less pure, or that solid. At 250 °C in RPBE the deposit rises in step with the precursor's dose, though the precursor alone deposits almost nothing. That run has only the shared steps, and may crowd the precursor's own O, N or Si differently, so either result may be false. In the model all sites are alike, and each fragment and top has the best place that was found, so on this face every site can act as the step's edge, and the terraces have no paths of their own. As the precursor lands, a ligand already lets go of much of its hold on the metal, so its binding includes that, and its first barriers aren't those of the whole molecule. Whether a search finds such a form is partly chance, and can make similar precursors' binding differ by over 2 eV. The precursor's carbon has no sink in the model's main runs, so any that stays shuts the face, and limits the growth by assumption. A lack of deposition by the precursor alone, or a window's upper end, is therefore no sign that it's stable. In the other limit, if its carbon can also become graphite with no barrier, which may be too easy, the precursor alone first goes on depositing at 300 °C in rev-vdW-DF2. Only bare C atoms and chains become graphite, so any other fragments can jam the face, and delay that by over 100 K. RuO2 or RuO3 leaves as fast as its vapour pressure in the model allows at 550 to 650 °C in rev-vdW-DF2; 600 to 650 °C in r²SCAN+rVV10; 525 to 650 °C in optB88-vdW; 400 to 575 °C in RPBE. That rate is an upper bound, and the pressure can be several powers of ten off, so any etching, onset or end of growth there is unsure. Growth counts as self-limited at 475 to 500 °C in rev-vdW-DF2; 500 to 550 °C in r²SCAN+rVV10; 275 to 300 and 400 to 500 °C in optB88-vdW, though it's unlimited at a lower temperature. Only thresholds tell the two apart, so it may still rise in step with the dose. At 250 °C in rev-vdW-DF2; 300 °C in r²SCAN+rVV10; 275 °C in optB88-vdW the cycles don't settle, but swing, and their mean is given. Such swings need the model's uniform layer, and may not be real. Up to 400 °C the film is etched as RuO4 in only some functionals (275 to 400 °C in RPBE), so that may be their error.", "rev-vdW-DF2": 75.0, "r²SCAN+rVV10": 75.0, "optB88-vdW": 75.0, "RPBE": 175.0}, {"member": "O3", "note": "At 300 °C in optB88-vdW the deposit rises in step with the precursor's dose, though the precursor alone deposits almost nothing. That run has only the shared steps, and may crowd the precursor's own O, N or Si differently, so either result may be false. In the model all sites are alike, and each fragment and top has the best place that was found, so on this face every site can act as the step's edge, and the terraces have no paths of their own. As the precursor lands, a ligand already lets go of much of its hold on the metal, so its binding includes that, and its first barriers aren't those of the whole molecule. Whether a search finds such a form is partly chance, and can make similar precursors' binding differ by over 2 eV. The precursor's carbon has no sink in the model's main runs, so any that stays shuts the face, and limits the growth by assumption. A lack of deposition by the precursor alone, or a window's upper end, is therefore no sign that it's stable. In the other limit, if its carbon can also become graphite with no barrier, which may be too easy, the precursor alone first goes on depositing at 300 °C in rev-vdW-DF2. Only bare C atoms and chains become graphite, so any other fragments can jam the face, and delay that by over 100 K. RuO2 or RuO3 leaves as fast as its vapour pressure in the model allows at 550 to 650 °C in rev-vdW-DF2; 600 to 650 °C in r²SCAN+rVV10; 525 to 650 °C in optB88-vdW; 400 to 600 °C in RPBE. That rate is an upper bound, and the pressure can be several powers of ten off, so any etching, onset or end of growth there is unsure. Growth counts as self-limited at 500 °C in rev-vdW-DF2; 550 °C in r²SCAN+rVV10; 500 to 525 °C in optB88-vdW, though it's unlimited at a lower temperature. Only thresholds tell the two apart, so it may still rise in step with the dose. At 275 °C in optB88-vdW the cycles don't settle, but swing, and their mean is given. Such swings need the model's uniform layer, and may not be real. Up to 400 °C the film is etched as RuO4 in only some functionals (300 to 400 °C in RPBE), so that may be their error. Near or below the simulated amounts of O*, DFT's layers rebuild the face or react, so their saturation is unsure, and a real face may go on reacting.", "rev-vdW-DF2": 0.0, "r²SCAN+rVV10": 0.0, "optB88-vdW": 0.0, "RPBE": 25.0}, {"member": "O3 and then H2", "note": "With shared crowding, 0 K. At 275 °C rev-vdW-DF2 favours solid C after Ru(C6H6)(chd), by 0.55 eV an atom; and RuO2 after O3, by 0.70 eV an atom. The model keeps such atoms on top, for another dose to remove, so a real film may be less pure, or that solid. At 250 °C in RPBE the deposit rises in step with the precursor's dose, though the precursor alone deposits almost nothing. That run has only the shared steps, and may crowd the precursor's own O, N or Si differently, so either result may be false. In the model all sites are alike, and each fragment and top has the best place that was found, so on this face every site can act as the step's edge, and the terraces have no paths of their own. As the precursor lands, a ligand already lets go of much of its hold on the metal, so its binding includes that, and its first barriers aren't those of the whole molecule. Whether a search finds such a form is partly chance, and can make similar precursors' binding differ by over 2 eV. The precursor's carbon has no sink in the model's main runs, so any that stays shuts the face, and limits the growth by assumption. A lack of deposition by the precursor alone, or a window's upper end, is therefore no sign that it's stable. In the other limit, if its carbon can also become graphite with no barrier, which may be too easy, the precursor alone first goes on depositing at 300 °C in rev-vdW-DF2. Only bare C atoms and chains become graphite, so any other fragments can jam the face, and delay that by over 100 K. RuO2 or RuO3 leaves as fast as its vapour pressure in the model allows at 550 to 650 °C in rev-vdW-DF2; 600 to 650 °C in r²SCAN+rVV10; 525 to 650 °C in optB88-vdW; 400 to 600 °C in RPBE. That rate is an upper bound, and the pressure can be several powers of ten off, so any etching, onset or end of growth there is unsure. Growth counts as self-limited at 475 to 500 °C in rev-vdW-DF2; 500 to 550 °C in r²SCAN+rVV10; 275 to 300 and 400 to 500 °C in optB88-vdW, though it's unlimited at a lower temperature. Only thresholds tell the two apart, so it may still rise in step with the dose. At 250 °C in rev-vdW-DF2; 300 °C in r²SCAN+rVV10; 275 °C in optB88-vdW the cycles don't settle, but swing, and their mean is given. Such swings need the model's uniform layer, and may not be real. Up to 400 °C the film is etched as RuO4 in only some functionals (275 to 400 °C in RPBE), so that may be their error.", "rev-vdW-DF2": 75.0, "r²SCAN+rVV10": 75.0, "optB88-vdW": 75.0, "RPBE": 175.0}], "agreement": {"margin": 25.0, "all methods but RPBE": {"on_each_member's_sign": {"agree": 2, "disagree": 0, "too_close_to_tell": 8}, "on_each_pair's_order": {"agree": 12, "disagree": 0, "too_close_to_tell": 33}}, "all methods": {"on_each_member's_sign": {"agree": 2, "disagree": 0, "too_close_to_tell": 8}, "on_each_pair's_order": {"agree": 8, "disagree": 8, "too_close_to_tell": 29}}, "r²SCAN+rVV10 against rev-vdW-DF2": {"on_each_member's_sign": {"agree": 3, "disagree": 0, "too_close_to_tell": 7}, "on_each_pair's_order": {"agree": 18, "disagree": 0, "too_close_to_tell": 27}, "mean_difference": 5.0, "mean_absolute_difference_as_percent_of_the_mean_size": null, "mean_absolute_difference_in_changes_between_members_as_percent_of_their_mean_size": 29.5}, "optB88-vdW against rev-vdW-DF2": {"on_each_member's_sign": {"agree": 2, "disagree": 0, "too_close_to_tell": 8}, "on_each_pair's_order": {"agree": 12, "disagree": 0, "too_close_to_tell": 33}, "mean_difference": 5.0, "mean_absolute_difference_as_percent_of_the_mean_size": null, "mean_absolute_difference_in_changes_between_members_as_percent_of_their_mean_size": 55.7}, "RPBE against rev-vdW-DF2": {"on_each_member's_sign": {"agree": 3, "disagree": 0, "too_close_to_tell": 7}, "on_each_pair's_order": {"agree": 12, "disagree": 6, "too_close_to_tell": 27}, "mean_difference": 112.0, "mean_absolute_difference_as_percent_of_the_mean_size": null, "mean_absolute_difference_in_changes_between_members_as_percent_of_their_mean_size": 273.8}}}]}